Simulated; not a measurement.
{"material": "Fm-3m NbN(100) on Pnma YScO₃(001)", "family": "metals on semiconductors and insulators", "design": {"substrate": "YScO3", "film": "NbN", "fit": 1}, "method": "One abrupt interface between two stoichiometric slabs in vacuum, at 0 K, with the film strained to the substrate. Indices are on the axes of each space group's standard setting. Each crystal was relaxed beforehand in r²SCAN+rVV10 in VASP. The learned potential PET-MAD ranked its faces and endings, and with D3 chose the arrangement, and but for magnetic metals and some other magnets set the film's thinning and inner displacements and each slab's far face, which DFT holds as they are. r²SCAN+rVV10 in our DFT code (PAW, 480 eV, dipole correction) relaxed up to 6 Å on each side of the interface, and the same atoms of each slab alone, for up to three pairs of endings. The values are those of the pair with the highest work of separation less the cost of its two cuts, which is the potential's less what the bare slabs gain in DFT. Band edges are those of the unstrained bulk crystals in HSE06, plus any spin–orbit shift from r²SCAN in VASP, lined up by the atoms' potentials in each slab's middle, and followed to the interface along any field there.", "check_against_measurements": {"summary": "The barriers were compared with published measurements on 249 pairs, whatever face was measured and with a pair's two barriers related by its measured gap, and were 0.45 eV off for electrons and 0.53 for holes (root mean square), with the largest misses on wide gaps. Their differences between two substrates under one metal beat predicting none, though for electrons only narrowly without the gaps of over 5 eV, but those between two metals on one substrate didn't: they were 0.44 eV off against 0.38, though 70% of those measured at 0.2 eV or more had the right sign. The works were compared with those of 62 pairs, mostly from liquid drops on ceramics or glass and then raised by 28% (the median by which the solid metals' calculated surface energies exceed their liquids' measured surface tensions), and were 0.76 J/m² too high on average, most of all on nitrides, SiC and diamond, and their differences were worse than predicting none (1.04 against 0.54 J/m²). The dipole is unchecked. Where two metals' barriers were calculated to differ by 0.65 eV or more, the measured difference was typically a third of that, so a ranking of metals is the calculation's, and may not hold in real contacts. The 25 electron barriers that were calculated at 0.6 eV or less, with 1.5 eV or more for holes, were 0.5 eV too low on average. About a fifth of the library was added after this comparison: most of its magnets, ordered alloys and semimetals, every crystal of over 24 atoms, and those with Pr, Nd or a noble gas. Eleven electron barriers with those metals, seven of them Cr's, were then 0.77 eV off, or 0.43 without Cr on BN, which was 2.2 eV too low. Three more were stopped unfinished.", "properties": {"electron barrier": {"bar": "missed, with an error in a change of substrate of 0.63 eV, against a bar of 0.40 and 1.31 for predicting no change", "least_change_taken_as_resolved": "0.65 eV"}, "hole barrier": {"bar": "missed, with an error in a change of substrate of 0.80 eV, against a bar of 0.40 and 1.71 for predicting no change", "least_change_taken_as_resolved": "0.8 eV"}}, "failed": {"a barrier's change between two metals on one substrate": "an error of 0.44 eV, against a bar of 0.40 and 0.38 for predicting no change", "work of separation": "an error in a change of 1.04 J/m², against a bar of 0.45 and 0.54 for predicting no change"}}, "known_limit": "Against measurements of liquid metals on crystals with a gap, this method's works of separation did worse than predicting no change. They are those of ideal, clean faces, and can be many times the measured ones, above all on diamond, SiC and nitrides.", "warnings": ["Nothing tests how far the two crystals would react in time, or whether this interface could be grown. Other faces, endings or oxygen contents can give very different values."], "caution": "Some of these results are doubtful; see the notes after them.", "substrate": {"formula": "YScO3", "space_group": "Pnma", "lattice_lengths_A": [5.715, 7.888, 5.417], "face": "(001)", "cells_in_the_ending": 1, "outer_planes_before_relaxing": "O₂, O at 0.3 Å, Y₂Sc₂ at 1.0 Å, O at 1.7 Å", "on_the_relaxed_bare_face": "each element's outermost atom lies at a depth of 0.0 Å for O, 0.6 Å for Y and 0.8 Å for Sc", "hse06_gap_eV": 6.3, "r2scan_rvv10_gap_without_spin_orbit_coupling_eV": 5.03, "spin_orbit_coupling_included": true, "bare_ionisation_energy_eV": 6.76, "bare_electron_affinity_eV": 0.46}, "film": {"formula": "NbN", "space_group": "Fm-3m", "lattice_lengths_A": [4.404, 4.404, 4.404], "face": "(100)", "cells_in_the_ending": 1, "outer_planes_before_relaxing": "NbN, NbN at 2.2 Å", "on_the_relaxed_bare_face": "each element's outermost atom lies at a depth of 0.0 Å for N and 0.3 Å for Nb", "note": "The lattice lengths are the unstrained crystal's, and the bare levels the strained film's.", "bare_work_function_eV": 3.05}, "fit": "9 cells of NbN(100) on 2 of YScO₃(001), with [02-1] along [110], in 90.2 Å² and 248 atoms; the film is strained by +4.5% and −1.2% in the plane and −0.3% along its normal", "values": {"electron_barrier_eV": 2.22, "hole_barrier_eV": 4.09, "work_of_separation_J_per_m2": 2.24, "shortest_distance_across_A": 2.05, "interface_dipole_eV": 0.37}, "standard_errors": {}, "definitions": {"electron_barrier_eV": "The substrate's conduction edge less the Fermi level.", "hole_barrier_eV": "The Fermi level less the substrate's valence edge.", "work_of_separation_J_per_m2": "The energy to part the interface into two relaxed slabs, with the film still strained.", "shortest_distance_across_A": "The shortest distance between an atom of the substrate and one of the film.", "interface_dipole_eV": "How far joining raises the film's levels against the substrate's, from where a common vacuum level puts them."}, "search": ["the learned potential PET-MAD, with D3's dispersion, relaxed 32 placings, and has a work of separation of 2.16 J/m² for this one", "YScO₃ ends, before relaxing and in one cell of its face, in O₂, O at 0.3 Å, Y₂Sc₂ at 1.0 Å, O at 1.7 Å", "NbN ends, before relaxing and in one cell of its face, in NbN, NbN at 2.2 Å"], "other_endings": [], "bonding": "shortest distance across 2.05 Å (Nb–O, the film's atom first); contacts within 1.17 times their covalent radii and 0.7 Å of both atoms' shortest: Nb–O 7.8 per nm² at 2.05–2.60 Å, N–Sc 4.4 per nm² at 2.34–2.80 Å, N–Y 4.4 per nm² at 2.44–2.70 Å, Nb–Sc 1.1 per nm² at 3.34 Å", "structure": {"cell_A": [[5.715, 7.888, 0.0], [-5.715, 7.888, 0.0], [0.0, 0.0, 44.8]], "symbols": "O O O Y Sc Sc Y O O O O O O Y Sc Sc Y O O O O O O Y Sc Sc Y O O O O O O Y Sc Sc Y O O O O O O Y Sc Sc Y O O O O O O Y Sc Sc Y O O O O O O Y Sc Sc Y O O O O O O Y Sc Sc Y O O O O O O Y Sc Sc Y O O O O O O Y Sc Sc Y O O O O O O Y Sc Sc Y O O O O O O Y Sc Sc Y O O O O O O Y Sc Sc Y O O O O O O Y Sc Sc Y O O O Nb N Nb N Nb N Nb N Nb N Nb N Nb N Nb N Nb N Nb N Nb N Nb N Nb N Nb N Nb N Nb N Nb N Nb N Nb N Nb N Nb N Nb N Nb N Nb N Nb N Nb N Nb N Nb N Nb N Nb N Nb N Nb N Nb N Nb N Nb N Nb N Nb N Nb N Nb N Nb N Nb N Nb N Nb N Nb N Nb N Nb N Nb N Nb N Nb N Nb N Nb N Nb N Nb N Nb N", "substrate_atoms": 140, "positions_from_the_learned_potential_A": [[2.09, 3.76, 7.0], [-3.62, 8.07, 7.01], [0.33, 5.92, 7.27], [-2.64, 9.86, 7.74], [-5.49, 7.85, 7.79], [0.22, 3.98, 7.79], [2.61, 5.92, 7.77], [-0.37, 9.86, 8.04], [-1.65, 12.37, 8.86], [4.07, 7.34, 8.86], [1.08, 4.36, 9.55], [1.09, 7.46, 9.55], [-3.18, 9.86, 9.82], [-0.36, 13.8, 10.33], [-2.81, 7.87, 10.49], [-2.81, 11.85, 10.49], [0.38, 1.97, 10.6], [3.2, 5.92, 11.2], [-1.1, 11.26, 11.53], [-1.1, 8.46, 11.53], [1.76, 3.41, 12.17], [-3.96, 8.42, 12.17], [0.33, 5.92, 12.49], [-2.49, 9.86, 13.09], [0.0, 0.0, 13.19], [0.0, 3.94, 13.19], [2.49, 5.92, 13.29], [-0.33, 9.86, 13.89], [-1.76, 12.36, 14.22], [3.96, 7.36, 14.22], [1.1, 4.48, 14.87], [1.1, 7.36, 14.87], [-3.18, 9.86, 15.2], [-0.36, 13.8, 15.8], [-2.86, 7.89, 15.9], [-2.86, 11.83, 15.9], [0.36, 1.97, 16.0], [3.18, 5.92, 16.6], [-1.1, 11.3, 16.92], [-1.1, 8.42, 16.92], [1.76, 3.41, 17.58], [-3.96, 8.42, 17.58], [0.33, 5.92, 17.91], [-2.49, 9.86, 18.51], [0.0, 0.0, 18.61], [0.0, 3.94, 18.61], [2.49, 5.92, 18.71], [-0.33, 9.86, 19.31], [-1.76, 12.36, 19.63], [3.96, 7.36, 19.63], [1.08, 4.4, 20.35], [1.11, 7.23, 20.24], [-3.18, 9.9, 20.67], [-0.37, 13.88, 21.22], [-2.85, 7.94, 21.32], [-2.84, 11.85, 21.28], [0.33, 1.99, 21.37], [3.11, 5.89, 22.06], [-1.14, 11.35, 22.41], [-1.16, 8.44, 22.42], [1.59, 3.52, 23.3], [-4.02, 8.62, 23.02], [-0.16, 5.8, 24.1], [-2.36, 10.03, 23.93], [-5.65, 7.96, 23.93], [-0.45, 3.68, 24.18], [2.28, 5.54, 24.11], [0.16, 9.96, 24.69], [-1.71, 12.33, 24.75], [2.11, 7.58, 24.85], [2.09, 11.65, 7.0], [2.09, 8.07, 7.01], [0.33, 13.8, 7.27], [3.08, 9.86, 7.74], [0.22, 7.85, 7.79], [0.22, 11.87, 7.79], [-3.11, 5.92, 7.77], [-0.37, 1.97, 8.04], [-1.65, 4.49, 8.86], [-1.65, 7.34, 8.86], [1.08, 12.25, 9.55], [-4.63, 7.46, 9.55], [2.53, 9.86, 9.82], [-0.36, 5.91, 10.33], [2.9, 7.87, 10.49], [-2.81, 3.96, 10.49], [0.38, 9.86, 10.6], [-2.52, 5.92, 11.2], [-1.1, 3.38, 11.53], [4.61, 8.46, 11.53], [1.76, 11.3, 12.17], [1.76, 8.42, 12.17], [0.33, 13.8, 12.49], [3.22, 9.86, 13.09], [-0.0, 7.89, 13.19], [0.0, 11.83, 13.19], [-3.22, 5.92, 13.29], [-0.33, 1.97, 13.89], [-1.76, 4.48, 14.22], [-1.76, 7.36, 14.22], [1.1, 12.36, 14.87], [-4.61, 7.36, 14.87], [2.53, 9.86, 15.2], [-0.36, 5.92, 15.8], [2.86, 7.89, 15.9], [2.86, 11.83, 15.9], [0.36, 9.86, 16.0], [-2.53, 5.92, 16.6], [-1.1, 3.41, 16.92], [4.61, 8.42, 16.92], [1.76, 11.3, 17.58], [1.76, 8.42, 17.58], [0.33, 13.8, 17.91], [3.22, 9.86, 18.51], [-0.0, 7.89, 18.61], [0.0, 11.83, 18.61], [-3.22, 5.92, 18.71], [-0.33, 1.97, 19.31], [-1.76, 4.48, 19.63], [-1.76, 7.36, 19.63], [1.1, 12.44, 20.28], [-4.6, 7.4, 20.31], [2.55, 9.85, 20.59], [-0.43, 5.85, 21.14], [2.8, 7.88, 21.3], [2.81, 11.79, 21.32], [0.29, 9.88, 21.44], [-2.51, 5.95, 21.98], [-1.03, 3.53, 22.26], [4.74, 8.15, 22.24], [1.57, 11.22, 22.8], [1.47, 8.44, 22.7], [0.65, 13.91, 23.59], [2.56, 9.73, 24.22], [0.05, 7.92, 24.2], [0.16, 11.99, 24.09], [-2.77, 6.14, 24.14], [-0.93, 1.66, 24.64], [-2.46, 4.02, 24.7], [-1.95, 8.06, 24.82], [4.28, 7.23, 37.53], [2.06, 7.67, 37.8], [2.06, 7.66, 35.61], [4.28, 7.22, 35.45], [4.28, 7.22, 33.29], [2.05, 7.66, 33.29], [2.25, 7.35, 31.17], [4.51, 7.01, 31.06], [4.43, 7.01, 28.77], [2.19, 7.53, 29.0], [2.44, 7.45, 26.84], [4.52, 7.01, 26.49], [-4.6, 8.98, 37.53], [4.6, 9.42, 37.8], [4.6, 9.42, 35.61], [-4.61, 8.98, 35.45], [-4.61, 8.97, 33.29], [4.59, 9.41, 33.29], [-0.78, 1.31, 31.22], [-4.34, 8.66, 31.06], [-4.49, 8.74, 28.78], [-0.89, 1.29, 29.04], [-0.88, 1.38, 26.8], [-4.43, 8.68, 26.5], [-2.06, 10.73, 37.53], [1.43, 3.28, 37.8], [1.42, 3.28, 35.61], [-2.07, 10.73, 35.45], [-2.07, 10.73, 33.29], [1.42, 3.28, 33.29], [1.6, 2.97, 31.19], [-1.83, 10.48, 31.09], [-1.79, 10.52, 28.83], [1.62, 3.08, 28.98], [1.62, 2.91, 26.93], [-2.01, 10.44, 26.61], [0.48, 12.49, 37.53], [-1.75, 12.93, 37.8], [-1.75, 12.92, 35.61], [0.47, 12.48, 35.45], [0.47, 12.48, 33.29], [-1.76, 12.92, 33.29], [-1.44, 12.68, 31.21], [0.71, 12.22, 31.04], [0.54, 12.2, 28.75], [-1.56, 12.72, 29.04], [-1.55, 12.64, 26.81], [0.67, 12.26, 26.5], [-2.7, 6.35, 37.53], [0.79, 14.68, 37.8], [0.79, 14.67, 35.61], [-2.7, 6.35, 35.45], [-2.71, 6.34, 33.29], [0.78, 14.67, 33.29], [-4.7, 6.49, 31.2], [-2.44, 6.06, 31.09], [-2.38, 6.16, 28.83], [-4.69, 6.5, 28.95], [0.82, 14.43, 26.87], [-2.58, 6.12, 26.65], [-0.16, 8.1, 37.53], [-2.38, 8.54, 37.8], [-2.39, 8.54, 35.61], [-0.16, 8.1, 35.45], [-0.17, 8.1, 33.29], [-2.39, 8.54, 33.29], [-2.15, 8.25, 31.18], [0.07, 7.88, 31.1], [-0.14, 7.89, 28.88], [-2.31, 8.38, 29.05], [-2.14, 8.23, 26.85], [0.09, 7.84, 26.71], [2.38, 9.86, 37.53], [0.16, 10.3, 37.8], [0.15, 10.29, 35.61], [2.38, 9.85, 35.45], [2.37, 9.85, 33.29], [0.15, 10.29, 33.29], [0.47, 10.06, 31.2], [2.67, 9.54, 31.1], [2.71, 9.69, 28.84], [0.44, 10.01, 29.0], [0.17, 10.08, 26.81], [2.54, 9.7, 26.68], [-0.8, 3.72, 37.53], [2.7, 12.05, 37.8], [2.69, 12.04, 35.61], [-0.8, 3.72, 35.45], [-0.8, 3.72, 33.29], [2.69, 12.04, 33.29], [2.87, 11.74, 31.16], [-0.6, 3.52, 31.06], [-0.71, 3.5, 28.8], [2.8, 11.89, 28.98], [-2.62, 3.97, 26.79], [-0.43, 3.53, 26.57], [1.74, 5.48, 37.53], [-0.48, 5.91, 37.8], [-0.48, 5.91, 35.61], [1.74, 5.47, 35.45], [1.74, 5.47, 33.29], [-0.49, 5.91, 33.29], [-0.14, 5.7, 31.21], [2.03, 5.14, 31.09], [2.06, 5.36, 28.82], [-0.17, 5.66, 29.0], [-0.3, 5.71, 26.88], [1.93, 5.22, 26.63]], "relaxed_positions_A": [[2.09, 3.76, 7.0], [-3.62, 8.07, 7.01], [0.33, 5.92, 7.27], [-2.64, 9.86, 7.74], [-5.49, 7.85, 7.79], [0.22, 3.98, 7.79], [2.61, 5.92, 7.77], [-0.37, 9.86, 8.04], [-1.65, 12.37, 8.86], [4.07, 7.34, 8.86], [1.08, 4.36, 9.55], [1.09, 7.46, 9.55], [-3.18, 9.86, 9.82], [-0.36, 13.8, 10.33], [-2.81, 7.87, 10.49], [-2.81, 11.85, 10.49], [0.38, 1.97, 10.6], [3.2, 5.92, 11.2], [-1.1, 11.26, 11.53], [-1.1, 8.46, 11.53], [1.76, 3.41, 12.17], [-3.96, 8.42, 12.17], [0.33, 5.92, 12.49], [-2.49, 9.86, 13.09], [0.0, 0.0, 13.19], [0.0, 3.94, 13.19], [2.49, 5.92, 13.29], [-0.33, 9.86, 13.89], [-1.76, 12.36, 14.22], [3.96, 7.36, 14.22], [1.1, 4.48, 14.87], [1.1, 7.36, 14.87], [-3.18, 9.86, 15.2], [-0.36, 13.8, 15.8], [-2.86, 7.89, 15.9], [-2.86, 11.83, 15.9], [0.36, 1.97, 16.0], [3.18, 5.92, 16.6], [-1.1, 11.3, 16.92], [-1.1, 8.42, 16.92], [1.76, 3.41, 17.58], [-3.96, 8.42, 17.58], [0.33, 5.92, 17.91], [-2.49, 9.86, 18.51], [0.0, 0.0, 18.61], [0.0, 3.94, 18.61], [2.49, 5.92, 18.71], [-0.33, 9.86, 19.31], [-1.76, 12.36, 19.63], [3.96, 7.36, 19.63], [1.08, 4.43, 20.31], [1.12, 7.24, 20.22], [-3.18, 9.9, 20.64], [-0.36, 13.87, 21.26], [-2.86, 7.95, 21.33], [-2.85, 11.86, 21.31], [0.33, 2.02, 21.4], [3.1, 5.9, 22.07], [-1.13, 11.35, 22.4], [-1.13, 8.38, 22.39], [1.61, 3.55, 23.17], [-4.01, 8.67, 22.98], [-0.21, 5.78, 24.26], [-2.35, 10.07, 23.95], [-5.59, 7.98, 23.95], [-0.46, 3.66, 24.24], [2.25, 5.52, 24.15], [0.12, 9.94, 24.66], [-1.73, 12.32, 24.73], [2.07, 7.57, 24.87], [2.09, 11.65, 7.0], [2.09, 8.07, 7.01], [0.33, 13.8, 7.27], [3.08, 9.86, 7.74], [0.22, 7.85, 7.79], [0.22, 11.87, 7.79], [-3.11, 5.92, 7.77], [-0.37, 1.97, 8.04], [-1.65, 4.49, 8.86], [-1.65, 7.34, 8.86], [1.08, 12.25, 9.55], [-4.63, 7.46, 9.55], [2.53, 9.86, 9.82], [-0.36, 5.91, 10.33], [2.9, 7.87, 10.49], [-2.81, 3.96, 10.49], [0.38, 9.86, 10.6], [-2.52, 5.92, 11.2], [-1.1, 3.38, 11.53], [4.61, 8.46, 11.53], [1.76, 11.3, 12.17], [1.76, 8.42, 12.17], [0.33, 13.8, 12.49], [3.22, 9.86, 13.09], [0.0, 7.89, 13.19], [0.0, 11.83, 13.19], [-3.22, 5.92, 13.29], [-0.33, 1.97, 13.89], [-1.76, 4.48, 14.22], [-1.76, 7.36, 14.22], [1.1, 12.36, 14.87], [-4.61, 7.36, 14.87], [2.53, 9.86, 15.2], [-0.36, 5.92, 15.8], [2.86, 7.89, 15.9], [2.86, 11.83, 15.9], [0.36, 9.86, 16.0], [-2.53, 5.92, 16.6], [-1.1, 3.41, 16.92], [4.61, 8.42, 16.92], [1.76, 11.3, 17.58], [1.76, 8.42, 17.58], [0.33, 13.8, 17.91], [3.22, 9.86, 18.51], [0.0, 7.89, 18.61], [0.0, 11.83, 18.61], [-3.22, 5.92, 18.71], [-0.33, 1.97, 19.31], [-1.76, 4.48, 19.63], [-1.76, 7.36, 19.63], [1.11, 12.43, 20.27], [-4.59, 7.37, 20.29], [2.56, 9.85, 20.59], [-0.44, 5.86, 21.12], [2.82, 7.88, 21.32], [2.82, 11.79, 21.34], [0.3, 9.88, 21.45], [-2.53, 5.94, 21.96], [-1.03, 3.57, 22.27], [4.77, 8.14, 22.24], [1.57, 11.22, 22.81], [1.47, 8.43, 22.7], [0.66, 13.92, 23.64], [2.54, 9.7, 24.24], [0.03, 7.91, 24.2], [0.17, 11.98, 24.13], [-2.76, 6.08, 24.13], [-0.95, 1.64, 24.63], [-2.46, 3.96, 24.7], [-1.99, 8.05, 24.77], [4.28, 7.08, 37.51], [2.06, 7.52, 37.78], [2.06, 7.51, 35.59], [4.28, 7.07, 35.43], [4.28, 7.07, 33.27], [2.05, 7.51, 33.27], [2.12, 7.27, 31.08], [4.41, 6.95, 31.09], [4.24, 6.91, 28.87], [2.05, 7.57, 28.96], [2.39, 7.39, 26.89], [4.45, 7.01, 26.54], [-4.61, 8.83, 37.51], [4.6, 9.27, 37.78], [4.6, 9.27, 35.59], [-4.61, 8.83, 35.43], [-4.61, 8.82, 33.27], [4.59, 9.26, 33.27], [-0.78, 1.25, 31.18], [-4.37, 8.6, 30.99], [-4.63, 8.76, 28.72], [-1.04, 1.22, 28.99], [-0.83, 1.36, 26.8], [-4.44, 8.58, 26.43], [-2.07, 10.58, 37.51], [1.43, 3.13, 37.78], [1.42, 3.13, 35.59], [-2.07, 10.58, 35.43], [-2.07, 10.58, 33.27], [1.42, 3.13, 33.27], [1.48, 2.86, 31.16], [-1.88, 10.45, 31.08], [-1.9, 10.35, 28.86], [1.57, 3.06, 28.94], [1.54, 2.83, 26.9], [-2.04, 10.41, 26.6], [0.47, 12.34, 37.51], [-1.75, 12.78, 37.78], [-1.75, 12.77, 35.59], [0.47, 12.33, 35.43], [0.47, 12.33, 33.27], [-1.76, 12.77, 33.27], [-1.49, 12.57, 31.2], [0.64, 12.28, 30.95], [0.46, 12.24, 28.68], [-1.65, 12.55, 28.97], [-1.5, 12.65, 26.78], [0.7, 12.14, 26.41], [-2.7, 6.2, 37.51], [0.79, 14.53, 37.78], [0.79, 14.53, 35.59], [-2.7, 6.2, 35.43], [-2.71, 6.2, 33.27], [0.78, 14.52, 33.27], [-4.67, 6.49, 31.2], [-2.48, 6.08, 31.06], [-2.49, 6.17, 28.8], [-4.85, 6.54, 28.86], [0.77, 14.27, 26.82], [-2.68, 6.05, 26.58], [-0.16, 7.96, 37.51], [-2.38, 8.39, 37.78], [-2.39, 8.39, 35.59], [-0.16, 7.95, 35.43], [-0.17, 7.95, 33.27], [-2.39, 8.39, 33.27], [-2.17, 8.28, 31.1], [0.01, 7.96, 31.11], [-0.22, 7.94, 28.93], [-2.47, 8.3, 28.98], [-2.23, 8.16, 26.81], [0.0, 7.91, 26.73], [2.38, 9.71, 37.51], [0.16, 10.15, 37.78], [0.15, 10.14, 35.59], [2.38, 9.7, 35.43], [2.37, 9.7, 33.27], [0.15, 10.14, 33.27], [0.49, 10.12, 31.16], [2.64, 9.51, 31.12], [2.61, 9.79, 28.96], [0.35, 10.06, 28.97], [0.07, 10.1, 26.8], [2.57, 9.66, 26.73], [-0.8, 3.57, 37.51], [2.7, 11.9, 37.78], [2.69, 11.9, 35.59], [-0.8, 3.57, 35.43], [-0.8, 3.57, 33.27], [2.69, 11.89, 33.27], [2.76, 11.75, 31.09], [-0.71, 3.53, 31.08], [-0.78, 3.48, 28.85], [2.72, 11.96, 28.92], [-2.6, 3.89, 26.79], [-0.45, 3.56, 26.58], [1.74, 5.33, 37.51], [-0.48, 5.76, 37.78], [-0.48, 5.76, 35.59], [1.74, 5.32, 35.43], [1.74, 5.32, 33.27], [-0.49, 5.76, 33.27], [-0.14, 5.73, 31.14], [1.99, 5.05, 31.09], [2.0, 5.35, 28.91], [-0.29, 5.68, 28.95], [-0.44, 5.79, 26.85], [1.89, 5.28, 26.71]], "largest_force_eV_per_A": 0.058}, "notes_on_the_results": {"warnings": ["The joined cell has rearranged, moving an atom of O in YScO₃ by 1.9 Å, and another search could end elsewhere."]}, "run_times": ["structure search with the learned potential PET-MAD and D3 (248 atoms): 552 s on 16 vCPUs (AMD EPYC).", "r²SCAN+rVV10 potentials and edges of a bulk crystal in our DFT code (20 atoms): 13 s on 16 vCPUs (AMD EPYC).", "HSE06 band edges of a bulk crystal in our DFT code (20 atoms): 14 s on 60 vCPUs (AMD EPYC).", "r²SCAN+rVV10 relaxation of a slab in our DFT code, 4 runs (108 to 248 atoms): 106 to 2,511 s each on 16 vCPUs (AMD EPYC, Intel Xeon).", "r²SCAN+rVV10 single point of a slab in our DFT code (248 atoms): 316 s on 60 vCPUs (AMD EPYC).", "r²SCAN+rVV10 single point of a slab in our DFT code, 2 runs (108 to 140 atoms): 103 to 390 s each on 16 vCPUs (AMD EPYC, Intel Xeon)."]}